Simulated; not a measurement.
{"material": "F-43m CdTe(111)B on P-3c1 Mg₄Ta₂O₉(0001)", "family": "junctions of semiconductors and insulators", "design": {"substrate": "Mg4Ta2O9", "film": "CdTe", "fit": 1}, "method": "One abrupt interface between two stoichiometric slabs in vacuum, at 0 K, with the film strained to the substrate. Indices are on the axes of each space group's standard setting. Each crystal was relaxed beforehand in r²SCAN+rVV10 in VASP. The learned potential PET-MAD ranked its faces and endings, and with D3 chose the arrangement, and but for magnetic metals and some other magnets set the film's thinning and inner displacements and each slab's far face, which DFT holds as they are. r²SCAN+rVV10 in our DFT code (PAW, 480 eV, dipole correction) relaxed up to 6 Å on each side of the interface, and the same atoms of each slab alone, for up to three pairs of endings. The values are those of the pair with the highest work of separation less the cost of its two cuts, which is the potential's less what the bare slabs gain in DFT. Band edges are those of the unstrained bulk crystals in HSE06, plus any spin–orbit shift from r²SCAN in VASP, lined up by the atoms' potentials in each slab's middle, and followed to the interface along any field there.", "check_against_measurements": {"summary": "The valence offsets were compared with published measurements on 103 pairs, whatever face was measured, and the conduction offsets on 40, many of them derived from measured gaps. They were 0.91 and 0.93 eV off (root mean square). Half of the valence offsets were within 0.38 eV, but 19 missed by over 1 eV, and the worst by 3.9 eV. Sorted afterwards, those with a face that is said to be made neutral by a partly filled plane, or with a warning of a field, did no better than predicting no change, and those with a gap of over 6 eV were about 1.2 eV off. The work and the dipole are unchecked. About a fifth of the library was added after this comparison: most of its magnets, ordered alloys and semimetals, every crystal of over 24 atoms, and those with Pr, Nd or a noble gas.", "properties": {"valence offset": {"bar": "missed, with a mean error in a change of 0.92 eV, against a bar of 0.35 and 1.76 for predicting no change", "least_change_taken_as_resolved": "0.95 eV"}, "conduction offset": {"bar": "missed, with a mean error in a change of 0.70 eV, against a bar of 0.35 and 1.42 for predicting no change", "least_change_taken_as_resolved": "0.95 eV"}}}, "known_limit": "Our DFT code often warns that a k-mesh, which is shifted off Γ, lacks the crystal's symmetry. For 107 bulk crystals with that warning, the HSE06 gaps were within 0.1 eV of VASP's. Its effect on the slabs is untested.", "warnings": ["Only those faces of Mg₄Ta₂O₉ that have small cells were tried, so it may have one of lower energy.", "Nothing tests how far the two crystals would react in time, or whether this interface could be grown. Other faces, endings or oxygen contents can give very different values."], "caution": "Some of these results are doubtful; see the notes after them.", "substrate": {"formula": "Mg4Ta2O9", "space_group": "P-3c1", "lattice_lengths_A": [5.135, 5.135, 13.96], "face": "(0001)", "cells_in_the_ending": 1, "outer_planes_before_relaxing": "Mg, O₃ at 1.0 Å, Ta at 1.8 Å, Mg at 2.4 Å", "on_the_relaxed_bare_face": "each element's outermost atom lies at a depth of 0.0 Å for Mg, 0.3 Å for O and 1.2 Å for Ta", "hse06_gap_eV": 5.89, "r2scan_rvv10_gap_without_spin_orbit_coupling_eV": 4.82, "spin_orbit_coupling_included": true, "bare_ionisation_energy_eV": 6.44, "bare_electron_affinity_eV": 0.55}, "film": {"formula": "CdTe", "space_group": "F-43m", "lattice_lengths_A": [6.527, 6.527, 6.527], "face": "(111)B", "cells_in_the_ending": 4, "outer_planes_before_relaxing": "Cd, Te₄ at 2.8 Å", "on_the_relaxed_bare_face": "each element's outermost atom lies at a depth of 0.0 Å for Cd and 0.5 Å for Te", "note": "The lattice lengths are the unstrained crystal's, and the bare levels the strained film's.", "hse06_gap_eV": 1.29, "r2scan_rvv10_gap_without_spin_orbit_coupling_eV": 1.17, "spin_orbit_coupling_included": true, "bare_ionisation_energy_eV": 5.36, "bare_electron_affinity_eV": 4.07}, "fit": "4 cells of CdTe(111)B on 3 of Mg₄Ta₂O₉(0001), with [10-1] along [1-100], in 68.5 Å² and 183 atoms; the film is strained by −3.6% and −3.6% in the plane and +3.1% along its normal", "values": {"valence_offset_eV": 2.07, "conduction_offset_eV": -2.53, "work_of_separation_J_per_m2": 0.92, "shortest_distance_across_A": 2.29, "interface_dipole_eV": 0.99, "alignment": "straddling (type I), with the lower conduction edge in CdTe and the higher valence edge in CdTe"}, "standard_errors": {}, "definitions": {"valence_offset_eV": "The film's valence edge less the substrate's.", "conduction_offset_eV": "The film's conduction edge less the substrate's.", "work_of_separation_J_per_m2": "The energy to part the interface into two relaxed slabs, with the film still strained.", "shortest_distance_across_A": "The shortest distance between an atom of the substrate and one of the film.", "interface_dipole_eV": "How far joining raises the film's levels against the substrate's, from where a common vacuum level puts them."}, "search": ["the learned potential PET-MAD, with D3's dispersion, relaxed 32 placings of 2 pairs of endings, and has a work of separation of 0.95 J/m² for this one", "Mg₄Ta₂O₉ ends, before relaxing and in one cell of its face, in Mg, O₃ at 1.0 Å, Ta at 1.8 Å, Mg at 2.4 Å", "CdTe(111)B is made neutral by a partly filled outer plane, and ends, before relaxing and in 4 cells of its face, in Cd, Te₄ at 2.8 Å"], "other_endings": ["in the same DFT with CdTe ending in Te₃, Cd₄ at 0.9 Å, which ranks 0.73 J/m² behind: valence offset +0.22 eV, conduction offset −4.37 eV, dipole −0.25 eV and work of separation 0.28 J/m², with a bare ionisation energy of 5.97 eV for CdTe and Te–Mg nearest across (its joined cell's furthest atom, of Cd, moved 0.59 Å)"], "bonding": "shortest distance across 2.29 Å (Cd–O, the film's atom first); contacts within 1.17 times their covalent radii and 0.7 Å of both atoms' shortest: Cd–O 4.4 per nm² at 2.29 Å, Te–Mg 4.4 per nm² at 3.02 Å", "structure": {"cell_A": [[0.0, 8.895, 0.0], [-7.703, -4.447, 0.0], [0.0, 0.0, 56.0]], "symbols": "Mg O O O Ta Mg O O O Mg Ta O O O Mg Mg O O O Ta Mg O O O Mg Ta O O O Mg Mg O O O Ta Mg O O O Mg Ta O O O Mg Mg O O O Ta Mg O O O Mg Ta O O O Mg Mg O O O Ta Mg O O O Mg Ta O O O Mg Mg O O O Ta Mg O O O Mg Ta O O O Mg Mg O O O Ta Mg O O O Mg Ta O O O Mg Mg O O O Ta Mg O O O Mg Ta O O O Mg Mg O O O Ta Mg O O O Mg Ta O O O Mg Cd Cd Cd Te Te Te Te Cd Cd Cd Cd Te Te Te Te Cd Cd Cd Cd Te Te Te Te Cd Cd Cd Cd Te Te Te Te Cd Cd Cd Cd Te Te Te Te Cd Cd Cd Cd Te Te Te Te Cd", "substrate_atoms": 135, "positions_from_the_learned_potential_A": [[-5.14, 2.96, 7.09], [-0.95, 1.39, 7.47], [-3.46, 0.12, 7.48], [-3.3, 2.93, 7.48], [-5.14, -0.0, 8.31], [-2.57, 1.48, 8.84], [-6.95, 3.15, 9.8], [-4.39, 1.3, 9.79], [-1.5, -0.0, 9.79], [-5.14, 2.96, 10.66], [-5.13, -0.0, 11.29], [-3.54, 3.02, 12.11], [-5.99, 4.32, 12.11], [-5.88, 1.55, 12.11], [-2.57, 1.48, 13.06], [-5.14, 2.96, 13.51], [-4.17, 1.42, 14.47], [-1.72, 0.13, 14.47], [-1.82, 2.9, 14.47], [-5.14, 0.0, 15.28], [-2.57, 1.48, 15.94], [-5.88, 1.29, 16.78], [-3.31, 3.16, 16.78], [-3.65, -0.0, 16.78], [-5.14, 2.96, 17.61], [-5.14, 0.0, 18.28], [-6.73, 3.02, 19.09], [-4.28, 4.32, 19.09], [-4.39, 1.55, 19.09], [-2.57, 1.48, 20.04], [-5.14, 2.96, 20.49], [-0.97, 1.42, 21.45], [-3.42, 0.13, 21.45], [-3.32, 2.9, 21.45], [-5.14, -0.0, 22.26], [-2.57, 1.48, 22.92], [-6.93, 3.16, 23.75], [-4.41, 1.31, 23.75], [-1.48, -0.01, 23.75], [-5.14, 2.97, 24.62], [-5.15, 0.01, 25.24], [-3.5, 3.01, 26.14], [-5.98, 4.37, 26.14], [-5.92, 1.53, 26.14], [-2.53, 1.41, 26.77], [-0.0, 2.96, 7.09], [-3.52, 5.83, 7.47], [-6.03, 4.57, 7.48], [-5.87, -1.52, 7.48], [-0.0, 8.89, 8.31], [-5.14, 5.93, 8.84], [-1.82, 3.15, 9.8], [-6.96, -3.15, 9.79], [-4.07, 4.44, 9.79], [-0.0, 2.96, 10.66], [-7.7, 4.45, 11.29], [-6.1, -1.42, 12.11], [-0.85, 4.32, 12.11], [-0.75, 1.55, 12.11], [-5.14, -2.96, 13.06], [0.0, 2.96, 13.51], [-6.73, -3.02, 14.47], [-4.28, 4.57, 14.47], [-4.39, -1.55, 14.47], [0.0, 0.0, 15.28], [-5.14, -2.96, 15.94], [-0.74, 1.29, 16.78], [-5.88, -1.29, 16.78], [-6.22, 4.45, 16.78], [0.0, 2.96, 17.61], [0.0, 0.0, 18.28], [-1.6, 3.02, 19.09], [-6.85, -0.13, 19.09], [-6.95, -2.9, 19.09], [-5.14, -2.96, 20.04], [0.0, 2.96, 20.49], [-3.54, 5.87, 21.45], [-5.99, 4.57, 21.45], [-5.88, -1.55, 21.45], [-0.0, 0.0, 22.26], [-5.13, -2.96, 22.92], [-1.82, 3.15, 23.76], [-6.95, -3.15, 23.76], [-4.07, 4.42, 23.75], [-7.7, -1.48, 24.74], [-7.69, -4.44, 25.24], [-6.05, -1.41, 26.05], [-0.88, 4.36, 26.05], [-0.77, 1.5, 26.05], [-5.09, -2.88, 26.76], [-2.57, 7.41, 7.09], [-6.08, 1.39, 7.47], [-0.89, 4.57, 7.48], [-0.73, 7.37, 7.48], [-2.57, 4.44, 8.31], [-0.0, 5.93, 8.84], [-4.39, -1.3, 9.8], [-1.82, 5.75, 9.79], [-6.64, -0.0, 9.79], [-2.57, 7.41, 10.66], [-2.57, 4.45, 11.29], [-0.97, 7.47, 12.11], [-3.42, -0.13, 12.11], [-3.32, 6.0, 12.11], [0.0, 5.93, 13.06], [-2.57, 7.41, 13.51], [-1.6, 5.87, 14.47], [-6.85, 0.13, 14.47], [-6.95, 2.9, 14.47], [-2.57, 4.45, 15.28], [0.0, 5.93, 15.94], [-3.31, 5.73, 16.78], [-0.74, 7.61, 16.78], [-1.08, 4.45, 16.78], [-2.57, 7.41, 17.61], [-2.57, 4.45, 18.28], [-4.17, -1.42, 19.09], [-1.72, -0.13, 19.09], [-1.82, 6.0, 19.09], [0.0, 5.93, 20.04], [-2.57, 7.41, 20.49], [-6.1, 1.42, 21.45], [-0.85, 4.57, 21.45], [-0.75, 7.34, 21.45], [-2.57, 4.45, 22.26], [-0.01, 5.93, 22.92], [-4.39, -1.27, 23.75], [-1.84, 5.74, 23.75], [-6.63, 0.0, 23.76], [-2.57, -1.48, 24.71], [-2.56, 4.44, 25.24], [-0.92, 7.49, 26.02], [-3.46, -0.09, 26.01], [-3.33, 5.95, 26.01], [-0.09, 5.94, 26.77], [-3.72, 4.98, 48.91], [-0.23, 2.97, 48.91], [-3.71, 0.96, 48.91], [-5.12, -1.48, 48.85], [-1.08, 5.53, 48.86], [-5.52, 2.96, 48.86], [-1.07, 0.4, 48.87], [-5.11, -1.49, 46.02], [-1.25, 5.2, 46.06], [-5.13, 2.96, 46.06], [-1.25, 0.72, 46.06], [-6.4, 0.73, 44.96], [-2.55, 7.4, 44.96], [-6.4, 5.18, 44.96], [-2.55, 2.96, 44.96], [-6.4, 0.73, 42.14], [-2.55, 7.4, 42.14], [-6.4, 5.18, 42.14], [-2.55, 2.96, 42.14], [-7.68, 2.96, 41.07], [-3.83, 0.73, 41.07], [-7.68, -1.49, 41.07], [-3.83, 5.18, 41.07], [-7.68, 2.96, 38.26], [-3.83, 0.73, 38.26], [-7.68, -1.49, 38.26], [-3.83, 5.18, 38.26], [-1.26, 0.73, 37.18], [-5.12, 2.96, 37.18], [-1.26, 5.18, 37.18], [-5.12, -1.49, 37.18], [-1.26, 0.73, 34.37], [-5.11, 2.96, 34.37], [-1.26, 5.18, 34.37], [-5.11, -1.49, 34.37], [-2.55, 2.97, 33.32], [-6.42, 5.17, 33.33], [-2.55, 7.4, 33.22], [-6.39, 0.72, 33.33], [-2.36, 3.16, 30.55], [-6.65, -3.64, 30.56], [-2.55, -1.47, 30.37], [-6.32, 0.48, 30.55], [-4.05, 5.22, 29.42], [-7.68, -1.49, 29.17], [-3.71, 0.93, 29.42], [-7.6, 2.76, 29.42], [-5.14, 2.97, 27.76]], "relaxed_positions_A": [[-5.14, 2.96, 7.09], [-0.95, 1.39, 7.47], [-3.46, 0.12, 7.48], [-3.3, 2.93, 7.48], [-5.14, -0.0, 8.31], [-2.57, 1.48, 8.84], [-6.95, 3.15, 9.8], [-4.39, 1.3, 9.79], [-1.5, -0.0, 9.79], [-5.14, 2.96, 10.66], [-5.13, -0.0, 11.29], [-3.54, 3.02, 12.11], [-5.99, 4.32, 12.11], [-5.88, 1.55, 12.11], [-2.57, 1.48, 13.06], [-5.14, 2.96, 13.51], [-4.17, 1.42, 14.47], [-1.72, 0.13, 14.47], [-1.82, 2.9, 14.47], [-5.14, 0.0, 15.28], [-2.57, 1.48, 15.94], [-5.88, 1.29, 16.78], [-3.31, 3.16, 16.78], [-3.65, 0.0, 16.78], [-5.14, 2.96, 17.61], [-5.14, 0.0, 18.28], [-6.73, 3.02, 19.09], [-4.28, 4.32, 19.09], [-4.39, 1.55, 19.09], [-2.57, 1.48, 20.04], [-5.14, 2.96, 20.49], [-0.97, 1.42, 21.45], [-3.42, 0.13, 21.45], [-3.32, 2.9, 21.45], [-5.14, -0.0, 22.26], [-2.57, 1.48, 22.92], [-6.93, 3.16, 23.75], [-4.4, 1.31, 23.75], [-1.48, -0.01, 23.76], [-5.13, 2.97, 24.61], [-5.14, 0.01, 25.24], [-3.5, 3.0, 26.15], [-5.98, 4.36, 26.15], [-5.92, 1.53, 26.15], [-2.52, 1.41, 26.74], [-0.0, 2.96, 7.09], [-3.52, 5.83, 7.47], [-6.03, 4.57, 7.48], [-5.87, -1.52, 7.48], [-0.0, 8.89, 8.31], [-5.14, 5.93, 8.84], [-1.82, 3.15, 9.8], [-6.96, -3.15, 9.79], [-4.07, 4.44, 9.79], [-0.0, 2.96, 10.66], [-7.7, 4.45, 11.29], [-6.1, -1.42, 12.11], [-0.85, 4.32, 12.11], [-0.75, 1.55, 12.11], [-5.14, -2.96, 13.06], [0.0, 2.96, 13.51], [-6.73, -3.02, 14.47], [-4.28, 4.57, 14.47], [-4.39, -1.55, 14.47], [0.0, 0.0, 15.28], [-5.14, -2.96, 15.94], [-0.74, 1.29, 16.78], [-5.88, -1.29, 16.78], [-6.22, 4.45, 16.78], [0.0, 2.96, 17.61], [0.0, 0.0, 18.28], [-1.6, 3.02, 19.09], [-6.85, -0.13, 19.09], [-6.95, -2.9, 19.09], [-5.14, -2.96, 20.04], [0.0, 2.96, 20.49], [-3.54, 5.87, 21.45], [-5.99, 4.57, 21.45], [-5.88, -1.55, 21.45], [-0.0, 0.0, 22.26], [-5.13, -2.96, 22.92], [-1.82, 3.15, 23.77], [-6.95, -3.15, 23.77], [-4.07, 4.43, 23.75], [-7.7, -1.48, 24.75], [-7.69, -4.44, 25.24], [-6.05, -1.4, 26.06], [-0.89, 4.35, 26.06], [-0.75, 1.5, 26.06], [-5.09, -2.89, 26.73], [-2.57, 7.41, 7.09], [-6.08, 1.39, 7.47], [-0.89, 4.57, 7.48], [-0.73, 7.37, 7.48], [-2.57, 4.44, 8.31], [-0.0, 5.93, 8.84], [-4.39, -1.3, 9.8], [-1.82, 5.75, 9.79], [-6.64, -0.0, 9.79], [-2.57, 7.41, 10.66], [-2.57, 4.45, 11.29], [-0.97, 7.47, 12.11], [-3.42, -0.13, 12.11], [-3.32, 6.0, 12.11], [0.0, 5.93, 13.06], [-2.57, 7.41, 13.51], [-1.6, 5.87, 14.47], [-6.85, 0.13, 14.47], [-6.95, 2.9, 14.47], [-2.57, 4.45, 15.28], [0.0, 5.93, 15.94], [-3.31, 5.73, 16.78], [-0.74, 7.61, 16.78], [-1.08, 4.45, 16.78], [-2.57, 7.41, 17.61], [-2.57, 4.45, 18.28], [-4.17, -1.42, 19.09], [-1.72, -0.13, 19.09], [-1.82, 6.0, 19.09], [0.0, 5.93, 20.04], [-2.57, 7.41, 20.49], [-6.1, 1.42, 21.45], [-0.85, 4.57, 21.45], [-0.75, 7.34, 21.45], [-2.57, 4.45, 22.26], [-0.01, 5.93, 22.92], [-4.39, -1.28, 23.76], [-1.84, 5.74, 23.76], [-6.63, 0.01, 23.77], [-2.57, -1.48, 24.72], [-2.57, 4.44, 25.24], [-0.92, 7.49, 26.03], [-3.46, -0.09, 26.03], [-3.32, 5.95, 26.03], [-0.08, 5.93, 26.74], [-3.73, 4.99, 48.94], [-0.24, 2.98, 48.94], [-3.72, 0.97, 48.94], [-5.13, -1.47, 48.88], [-1.09, 5.54, 48.89], [-5.53, 2.98, 48.89], [-1.09, 0.42, 48.9], [-5.13, -1.47, 46.05], [-1.27, 5.21, 46.09], [-5.14, 2.97, 46.09], [-1.27, 0.74, 46.09], [-6.41, 0.75, 44.99], [-2.56, 7.42, 44.99], [-6.41, 5.2, 44.99], [-2.56, 2.97, 44.99], [-6.41, 0.75, 42.17], [-2.56, 7.42, 42.17], [-6.41, 5.2, 42.17], [-2.56, 2.97, 42.17], [-7.69, 2.97, 41.1], [-3.84, 0.75, 41.1], [-7.69, -1.47, 41.1], [-3.84, 5.2, 41.1], [-7.69, 2.97, 38.29], [-3.84, 0.75, 38.29], [-7.69, -1.47, 38.29], [-3.84, 5.2, 38.29], [-1.28, 0.75, 37.21], [-5.13, 2.97, 37.21], [-1.28, 5.2, 37.21], [-5.13, -1.47, 37.21], [-1.27, 0.75, 34.4], [-5.13, 2.97, 34.4], [-1.27, 5.2, 34.4], [-5.13, -1.47, 34.4], [-2.56, 2.99, 33.36], [-6.42, 5.19, 33.35], [-2.56, 7.42, 33.24], [-6.4, 0.74, 33.36], [-2.4, 3.06, 30.58], [-6.61, -3.61, 30.57], [-2.57, -1.5, 30.38], [-6.4, 0.55, 30.58], [-4.02, 5.17, 29.43], [-7.71, -1.47, 29.2], [-3.77, 0.88, 29.43], [-7.62, 2.83, 29.43], [-5.13, 2.96, 27.75]], "largest_force_eV_per_A": 0.048}, "notes_on_the_results": {"warnings": ["The slab of CdTe carries a field, by which its levels are put 0.12 eV higher at the interface than in its middle. The values are less sure for that.", "CdTe's bare levels, and so the dipole, are those of its partly filled plane, and may be far from a real surface's. So may the line-up, where the crystals hardly bond.", "The joined cell has rearranged, moving an atom of Cd in CdTe by 2.8 Å, and another search could end elsewhere.", "Alone, the slab of CdTe has rearranged, moving an atom of Cd by 3.0 Å. Its bare levels are that slab's, and the work is measured against it."]}, "run_times": ["structure search with the learned potential PET-MAD and D3 (183 atoms): 491 s on 16 vCPUs (AMD EPYC).", "r²SCAN+rVV10 potentials and edges of a bulk crystal in our DFT code, 2 runs (2 to 30 atoms): 4 to 8 s each on 16 vCPUs (AMD EPYC).", "HSE06 band edges of a bulk crystal in our DFT code (30 atoms): 26 s on 60 vCPUs (AMD EPYC).", "HSE06 band edges of a bulk crystal in our DFT code (2 atoms): 9 s on 16 vCPUs (AMD EPYC).", "r²SCAN+rVV10 relaxation of a slab in our DFT code, 5 runs (48 to 183 atoms): 35 to 646 s each on 16 vCPUs (AMD EPYC, Intel Xeon).", "r²SCAN+rVV10 single point of a slab in our DFT code, 5 runs (48 to 183 atoms): 100 to 638 s each on 16 vCPUs (AMD EPYC, Intel Xeon)."]}